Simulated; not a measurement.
{"title": "Diffusion of W through TaB₂, as an interstitial", "series": ["Guests in TaB₂, between the sites", "W in conducting borides, oxides and phosphides, between the sites"], "method": "Plane-wave PAW DFT in our DFT code, in a neutral periodic cell of the ideal crystal, of fixed size, at 0 K, with no zero-point energy or spin–orbit coupling. The learned potential PET-OMat-S 1.0 proposed starting structures, and gives none of the values. r²SCAN relaxed them with quicker settings: a 2×2×2 k-mesh, a smearing of 0.2 eV, coarser grids, larger cores for a host's late metals, and plane waves that fade out around 390 eV. r²SCAN's energies are single points at those structures, on a 6×6×5 mesh (interpolated from a coarser one) with that cutoff at 390 eV and a search for lower electronic and magnetic states, and are extrapolated from a smearing of 0.1 eV to none. PBEsol, RPBE and optB86b-vdW gave single points on the coarse mesh, with spin only where r²SCAN has moments and with those structures stretched to each one's own lattice, and take r²SCAN's correction for the mesh. Tantalum has 13 valence electrons.", "search": "The potential found 42 forms and tried 195 paths between them. r²SCAN then made 42 relaxations, screened the saddles that could matter by single points, and made 36 climbing-image elastic bands, from bent starts. No saddle's vibrations were calculated. The search lets the guest push out a host atom that stays near, but adds no other defect to the ideal crystal. This is diffusion through the perfect lattice, while in a real film grain boundaries are often much faster.", "definitions": "The migration barrier is the highest saddle of the lowest path found on which the guest can travel without end, over the defect's lowest form. The highest saddle over the guest's own element is the solution energy plus the barrier. The guest comes from body-centred cubic W. A relaxation volume is by how much the defect would swell the crystal at a fixed shape (which the bulk modulus also assumes), and directions are on the conventional cell's three axes.", "known_errors": "Interstitials' barriers in compounds haven't been checked against measurements. In tests, a final mesh 1.6 times as dense moved 9 barriers by 0.01 eV on average (0.4% of their size, and 0.03 eV at most), and 21 vacancies' formation energies by 0.03 eV on average (1.4% of their size, and 0.13 eV at most). Cells of twice the size moved 14 barriers by 0.09 eV on average (3.0% of their size, and 0.39 eV at most), and 12 vacancies' formation energies by 0.07 eV on average (2.3% of their size, and 0.29 eV at most). VASP in our DFT code's place moved 7 barriers by 0.01 eV on average (0.3% of their size, and 0.02 eV at most), and 4 vacancies' formation energies by 0.01 eV on average (0.3% of their size, and 0.02 eV at most). The search can miss a lower path or form. Of 53 routes that a test searched again, twice as hard and with other potentials, 4 ended with a saddle or a resting form over 0.1 eV lower, and 2 with one that much higher, by up to 23% of the barrier. ", "host": {"name": "TaB₂", "structure": "AlB₂ type", "space_group": "P6/mmm (191)", "r²SCAN lattice constants, Å": [3.09, 3.09, 3.304], "r²SCAN bulk modulus, GPa": 315, "supercell": "192 sites, at least 12.36 Å from their images", "formation energy, eV per atom": {"r²SCAN": -0.68, "PBEsol": -0.71, "RPBE": -0.63, "optB86b-vdW": -0.66}, "r²SCAN mean Bader charges, e": {"Ta": 1.53, "B": -0.76}}, "values": {"migration barrier, eV": {"r²SCAN": 2.13, "PBEsol": 2.04, "RPBE": 1.97, "optB86b-vdW": 2.01}, "solution energy, eV": {"r²SCAN": 10.25, "PBEsol": 10.43, "RPBE": 9.68, "optB86b-vdW": 9.96}, "highest saddle over the guest's own element, eV": {"r²SCAN": 12.38, "PBEsol": 12.46, "RPBE": 11.65, "optB86b-vdW": 11.97}, "directions": "That barrier is for travel within the (0 0 1) plane or any equivalent.", "migration barrier in all three dimensions (an upper bound), eV": {"r²SCAN": 3.6, "PBEsol": 3.31, "RPBE": 3.55, "optB86b-vdW": 3.37}, "with the guest never resting on a host atom's site": {"lowest such form over the lowest of all, eV": {"r²SCAN": 0.51, "PBEsol": 0.71, "RPBE": 0.45, "optB86b-vdW": 0.5}, "migration barrier from that form, eV": {"r²SCAN": 2.87, "PBEsol": 2.45, "RPBE": 2.89, "optB86b-vdW": 2.66}}, "agreement": "r²SCAN, PBEsol, RPBE and optB86b-vdW put the migration barrier from 1.97 to 2.13 eV, a spread of 8% of r²SCAN's value."}, "rates": {"about": "Each is log₁₀ of a rate in s⁻¹, as ν exp(−E/kT) with that functional's energy. ν is 14 THz, the frequency in a sine-shaped well of the limiting hop's r²SCAN height, length and mass. That leaves out the entropy and the number of equivalent hops, which can add two or more decades, and an error of 0.1 eV is 0.75 decades at 400 °C.", "one interstitial's passages over the highest saddle": {"100 °C": {"r²SCAN": -15.7, "PBEsol": -14.4, "RPBE": -13.5, "optB86b-vdW": -14.0}, "400 °C": {"r²SCAN": -2.8, "PBEsol": -2.1, "RPBE": -1.6, "optB86b-vdW": -1.9}, "800 °C": {"r²SCAN": 3.1, "PBEsol": 3.6, "RPBE": 3.9, "optB86b-vdW": 3.7}}}, "the lowest form, in r²SCAN": {"form": "The guest is on a site of B, 0.05 Å from its centre. Empty or shared site: B (1.7 Å from the guest). An atom of B (2.1 Å from the guest) lies off the sites, 1.56 Å from an atom of B. An atom of B (2.1 Å from the guest) lies off the sites, 1.56 Å from an atom of B.", "guest's nearest atoms' distances, Å": {"B": [2.02, 2.02, 2.05, 2.05]}, "guest's moment, μB": 0.0, "relaxation volume, Å³": 29.2, "atoms around the guest (x y z from it, Å)": "B -1.71 1.07 0.00; B 1.71 1.07 0.00; B 0.00 -1.90 0.78; B 0.00 -1.90 -0.78; Ta 0.00 1.90 -1.83; Ta 0.00 1.90 1.83; Ta -1.63 -0.86 -1.92; Ta -1.63 -0.86 1.92; Ta 1.63 -0.86 -1.92; Ta 1.63 -0.86 1.92; B -1.43 -2.61 0.00; B 1.43 -2.61 0.00; B -3.10 0.05 0.00; B 3.10 0.05 0.00; B -1.57 2.77 0.00; B 1.57 2.77 0.00; B 0.00 0.05 -3.38; B 0.00 0.05 3.38; B -3.02 -1.72 0.00; B 3.02 -1.72 0.00"}, "the highest saddle, in r²SCAN": {"on a hop in which": "an atom of B moves 1.53 Å and an atom of B moves 1.41 Å", "guest's nearest atoms' distances, Å": {"B": [2.15, 2.17, 2.35, 2.35, 2.35, 2.44], "Ta": [2.54, 2.56, 2.57, 2.62]}, "guest's moment, μB": 0.0, "relaxation volume, Å³": 31.3, "atoms around the guest (x y z from it, Å)": "B 0.03 -2.15 -0.11; B -0.76 -1.19 1.64; B 2.30 -0.46 -0.08; B -1.43 -1.85 0.20; B 0.65 2.26 -0.02; B -2.36 0.61 -0.04; Ta 0.84 -1.29 -2.02; Ta -0.93 1.53 1.83; Ta -0.87 1.53 -1.86; Ta 1.25 -1.49 1.75; Ta 2.23 1.37 1.61; Ta 2.25 1.41 -1.68; Ta -2.37 -1.20 -1.76; B -0.83 3.21 -0.03; B 2.50 -2.23 -0.05; B -2.39 2.35 -0.02; B -0.85 -0.35 3.27; B 1.11 -3.24 0.04; B 0.75 0.51 3.31; Ta -2.78 -1.16 1.76; B -0.80 -0.35 -3.39"}, "path": {"about": "Energies here are r²SCAN's with the quicker settings, over form A, which is the lowest with the final ones. These hops can be repeated without end, and each round advances the guest by 1.55 Å along [1 1 0] on average.", "forms": {"A": {"energy, eV": 0.0, "form": "The guest is on a site of B, 0.05 Å from its centre. Empty or shared site: B (1.7 Å from the guest). An atom of B (2.1 Å from the guest) lies off the sites, 1.56 Å from an atom of B. An atom of B (2.1 Å from the guest) lies off the sites, 1.56 Å from an atom of B."}, "B": {"energy, eV": 0.38, "form": "The guest is on a site of B, 0.1 Å from its centre. An atom of B (2.0 Å from the guest) lies off the sites, 1.65 Å from an atom of B."}, "C": {"energy, eV": 1.79, "form": "The guest lies off the sites, 0.78 Å from the nearest. Empty or shared sites: B (0.8 Å from the guest), B (1.0 Å from the guest), B (2.2 Å from the guest). An atom of B (2.1 Å from the guest) lies off the sites, 1.54 Å from an atom of B. An atom of B (2.2 Å from the guest) lies off the sites, 1.62 Å from an atom of B. An atom of B (2.4 Å from the guest) lies off the sites, 1.54 Å from an atom of B."}, "D": {"energy, eV": 1.33, "form": "The guest lies off the sites, 0.79 Å from the nearest. Empty or shared sites: B (0.8 Å from the guest), B (1.0 Å from the guest), B (2.3 Å from the guest). An atom of B (2.1 Å from the guest) lies off the sites, 1.58 Å from an atom of B. An atom of B (2.3 Å from the guest) lies off the sites, 1.58 Å from an atom of B. An atom of B (2.4 Å from the guest) lies off the sites, 1.58 Å from an atom of B."}, "E": {"energy, eV": 1.73, "form": "The guest lies off the sites, 0.87 Å from the nearest. Empty or shared sites: B (0.9 Å from the guest), B (0.9 Å from the guest), B (2.3 Å from the guest). An atom of B (2.1 Å from the guest) lies off the sites, 1.58 Å from an atom of B. An atom of B (2.3 Å from the guest) lies off the sites, 1.52 Å from an atom of B. An atom of B (2.4 Å from the guest) lies off the sites, 1.52 Å from an atom of B."}, "F": {"energy, eV": 1.12, "form": "The guest lies off the sites, 0.86 Å from the nearest. Empty or shared sites: B (0.9 Å from the guest), B (0.9 Å from the guest). An atom of B (2.2 Å from the guest) lies off the sites, 1.56 Å from an atom of B. An atom of B (2.2 Å from the guest) lies off the sites, 1.57 Å from an atom of B."}, "G": {"energy, eV": 1.34, "form": "The guest lies off the sites, 0.9 Å from the nearest. Empty or shared sites: B (0.9 Å from the guest), B (0.9 Å from the guest). An atom of B (2.2 Å from the guest) lies off the sites, 1.54 Å from an atom of B. An atom of B (2.2 Å from the guest) lies off the sites, 1.54 Å from an atom of B."}, "H": {"energy, eV": 0.69, "form": "The guest is on a site of B, 0.22 Å from its centre. An atom of B (2.1 Å from the guest) lies off the sites, 1.54 Å from an atom of B."}}, "hops": [{"from": "A", "to": "B", "in which": "an atom of B moves 0.67 Å and an atom of B moves 0.61 Å", "top, eV": null, "note": "Its top wasn't converged in DFT, but was judged to lie below the highest."}, {"from": "B", "to": "C", "in which": "an atom of B moves 1.53 Å and an atom of B moves 1.41 Å", "top, eV": 2.09}, {"from": "C", "to": "D", "in which": "an atom of B moves 1.1 Å", "top, eV": 1.87}, {"from": "D", "to": "E", "in which": "an atom of B moves 0.46 Å, an atom of B moves 0.42 Å and an atom of B moves 0.41 Å", "top, eV": 1.76}, {"from": "E", "to": "F", "in which": "an atom of B moves 0.97 Å", "top, eV": 1.8}, {"from": "F", "to": "G", "in which": "an atom of B moves 0.99 Å, an atom of B moves 0.93 Å and an atom of B moves 0.85 Å", "top, eV": 1.74}, {"from": "G", "to": "F", "in which": "an atom of B moves 0.99 Å, an atom of B moves 0.93 Å and an atom of B moves 0.85 Å", "top, eV": 1.74}, {"from": "F", "to": "E", "in which": "an atom of B moves 0.97 Å", "top, eV": 1.8}, {"from": "E", "to": "D", "in which": "an atom of B moves 0.46 Å, an atom of B moves 0.42 Å and an atom of B moves 0.41 Å", "top, eV": 1.76}, {"from": "D", "to": "C", "in which": "an atom of B moves 1.1 Å", "top, eV": 1.87}, {"from": "C", "to": "B", "in which": "an atom of B moves 1.53 Å and an atom of B moves 1.41 Å", "top, eV": 2.09}, {"from": "B", "to": "A", "in which": "an atom of B moves 0.67 Å and an atom of B moves 0.61 Å", "top, eV": null, "note": "Its top wasn't converged in DFT, but was judged to lie below the highest."}, {"from": "A", "to": "H", "in which": "an atom of B moves 1.5 Å", "top, eV": 1.26}, {"from": "H", "to": "H", "in which": "an atom of B moves 1.71 Å", "top, eV": 1.39}, {"from": "H", "to": "A", "in which": "an atom of B moves 1.5 Å", "top, eV": 1.26}]}, "notes_on_the_results": {"doubts": ["In r²SCAN this ideal crystal would gain by forming vacancies at any chemical potentials, so a real one probably differs from it, and nothing is given for an equilibrium."]}, "run_times": ["r²SCAN relaxation of the perfect supercell, in our DFT code (192 atoms): 106 s on 16 vCPUs (AMD EPYC).", "r²SCAN single points at the full cutoff, on the fine mesh with a search for lower electronic states, and on the coarse mesh, in our DFT code, 9 runs (192 to 193 atoms): 793 to 1,847 s each on 16 vCPUs (AMD EPYC, Intel Xeon).", "single points in PBEsol, RPBE, optB86b-vdW, in our DFT code, 2 runs (192 to 193 atoms): 202 to 2,401 s each on 8 vCPUs (AMD EPYC, AMD EPYC 9755).", "relaxations of a reference crystal or molecule in each functional, in our DFT code, 8 runs (1 to 36 atoms): 4 to 49 s each on 8 vCPUs (AMD EPYC).", "a search for forms and paths with the learned potential PET-OMat-S 1.0, which only proposes structures (193 atoms): 5,159 s on 8 vCPUs (Intel Xeon).", "a stretch of the search for the lowest path, which is many r²SCAN relaxations and elastic bands, in our DFT code, 11 runs (193 atoms): 2,187 to 3,950 s each on 16 vCPUs (AMD EPYC, Intel Xeon).", "single points in HSE06, in our DFT code (193 atoms): 63 s on one H100."]}